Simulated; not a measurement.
{"material": "Pm-3m ScAl₃(100) on P2₁/c ZrO₂(111)", "family": "metals on semiconductors and insulators", "design": {"substrate": "ZrO2", "film": "ScAl3", "fit": 1}, "method": "One abrupt interface between two stoichiometric slabs in vacuum, at 0 K, with the film strained to the substrate. Indices are on the axes of each space group's standard setting. Each crystal was relaxed beforehand in r²SCAN+rVV10 in VASP. The learned potential PET-MAD ranked its faces and endings, and with D3 chose the arrangement, and but for magnetic metals and some other magnets set the film's thinning and inner displacements and each slab's far face, which DFT holds as they are. r²SCAN+rVV10 in our DFT code (PAW, 480 eV, dipole correction) relaxed up to 6 Å on each side of the interface, and the same atoms of each slab alone, for up to three pairs of endings. The values are those of the pair with the highest work of separation less the cost of its two cuts, which is the potential's less what the bare slabs gain in DFT. Band edges are those of the unstrained bulk crystals in HSE06, plus any spin–orbit shift from r²SCAN in VASP, lined up by the atoms' potentials in each slab's middle, and followed to the interface along any field there.", "check_against_measurements": {"summary": "The barriers were compared with published measurements on 249 pairs, whatever face was measured and with a pair's two barriers related by its measured gap, and were 0.45 eV off for electrons and 0.53 for holes (root mean square), with the largest misses on wide gaps. Their differences between two substrates under one metal beat predicting none, though for electrons only narrowly without the gaps of over 5 eV, but those between two metals on one substrate didn't: they were 0.44 eV off against 0.38, though 70% of those measured at 0.2 eV or more had the right sign. The works were compared with those of 62 pairs, mostly from liquid drops on ceramics or glass and then raised by 28% (the median by which the solid metals' calculated surface energies exceed their liquids' measured surface tensions), and were 0.76 J/m² too high on average, most of all on nitrides, SiC and diamond, and their differences were worse than predicting none (1.04 against 0.54 J/m²). The dipole is unchecked. Where two metals' barriers were calculated to differ by 0.65 eV or more, the measured difference was typically a third of that, so a ranking of metals is the calculation's, and may not hold in real contacts. The 25 electron barriers that were calculated at 0.6 eV or less, with 1.5 eV or more for holes, were 0.5 eV too low on average. About a fifth of the library was added after this comparison: most of its magnets, ordered alloys and semimetals, every crystal of over 24 atoms, and those with Pr, Nd or a noble gas. Eleven electron barriers with those metals, seven of them Cr's, were then 0.77 eV off, or 0.43 without Cr on BN, which was 2.2 eV too low. Three more were stopped unfinished.", "properties": {"electron barrier": {"bar": "missed, with an error in a change of substrate of 0.63 eV, against a bar of 0.40 and 1.31 for predicting no change", "least_change_taken_as_resolved": "0.65 eV"}, "hole barrier": {"bar": "missed, with an error in a change of substrate of 0.80 eV, against a bar of 0.40 and 1.71 for predicting no change", "least_change_taken_as_resolved": "0.8 eV"}}, "failed": {"a barrier's change between two metals on one substrate": "an error of 0.44 eV, against a bar of 0.40 and 0.38 for predicting no change", "work of separation": "an error in a change of 1.04 J/m², against a bar of 0.45 and 0.54 for predicting no change"}}, "known_limit": "Against measurements of liquid metals on crystals with a gap, this method's works of separation did worse than predicting no change. They are those of ideal, clean faces, and can be many times the measured ones, above all on diamond, SiC and nitrides.", "warnings": ["Nothing tests how far the two crystals would react in time, or whether this interface could be grown. Other faces, endings or oxygen contents can give very different values."], "substrate": {"formula": "ZrO2", "space_group": "P2_1/c", "lattice_lengths_A": [5.141, 5.22, 5.318], "face": "(111)", "cells_in_the_ending": 1, "outer_planes_before_relaxing": "O₂, O₂ at 0.6 Å, Zr₃ at 1.1 Å, Zr at 1.4 Å", "on_the_relaxed_bare_face": "each element's outermost atom lies at a depth of 0.0 Å for O and 0.9 Å for Zr", "hse06_gap_eV": 5.2, "r2scan_rvv10_gap_without_spin_orbit_coupling_eV": 4.13, "spin_orbit_coupling_included": true, "bare_ionisation_energy_eV": 7.91, "bare_electron_affinity_eV": 2.71}, "film": {"formula": "ScAl3", "space_group": "Pm-3m", "lattice_lengths_A": [4.079, 4.079, 4.079], "face": "(100)", "cells_in_the_ending": 1, "outer_planes_before_relaxing": "ScAl, Al₂ at 2.0 Å", "on_the_relaxed_bare_face": "each element's outermost atom lies at a depth of 0.0 Å for Sc and 0.1 Å for Al", "note": "The lattice lengths are the unstrained crystal's, and the bare levels the strained film's.", "bare_work_function_eV": 3.71}, "fit": "6 cells of ScAl₃(100) on 2 of ZrO₂(111), with [010] along [10-1], in 99.2 Å² and 240 atoms; the film is strained by +1.9% and −2.5% in the plane and +0.4% along its normal", "values": {"electron_barrier_eV": 0.93, "hole_barrier_eV": 4.27, "work_of_separation_J_per_m2": 1.42, "shortest_distance_across_A": 1.94, "interface_dipole_eV": 0.07}, "standard_errors": {"work_of_separation_J_per_m2": 0.04, "interface_dipole_eV": 0.34, "shortest_distance_across_A": 0.07}, "definitions": {"electron_barrier_eV": "The substrate's conduction edge less the Fermi level.", "hole_barrier_eV": "The Fermi level less the substrate's valence edge.", "work_of_separation_J_per_m2": "The energy to part the interface into two relaxed slabs, with the film still strained.", "shortest_distance_across_A": "The shortest distance between an atom of the substrate and one of the film.", "interface_dipole_eV": "How far joining raises the film's levels against the substrate's, from where a common vacuum level puts them.", "standard_errors": "Rough allowances for tied endings, a field in a slab, charge in r²SCAN's bands or a semimetal's gap on the k-mesh. They aren't statistical, and leave out the method's own error."}, "search": ["the learned potential PET-MAD, with D3's dispersion, relaxed 32 placings of 2 pairs of endings, and has a work of separation of 1.43 J/m² for this one", "ZrO₂ ends, before relaxing and in one cell of its face, in O₂, O₂ at 0.6 Å, Zr₃ at 1.1 Å, Zr at 1.4 Å", "ScAl₃ ends, before relaxing and in one cell of its face, in ScAl, Al₂ at 2.0 Å"], "other_endings": ["in the same DFT with ScAl₃ ending in Al₂, ScAl at 2.0 Å, which ranks 0.12 J/m² behind: electron barrier 0.92 eV, hole barrier 4.28 eV, dipole +0.75 eV and work of separation 1.34 J/m², with a bare work function of 4.38 eV for ScAl₃ and Al–O nearest across (its joined cell's furthest atom, of O, moved 0.94 Å)", "another pair of endings ties with the first, in this ranking or in the potential's alone, so its values could have come first"], "bonding": "shortest distance across 1.94 Å (Al–O, the film's atom first); contacts within 1.17 times their covalent radii and 0.7 Å of both atoms' shortest: Al–O 1.0 per nm² at 1.94 Å, Sc–O 7.1 per nm² at 1.98–2.43 Å, Al–Zr 4.0 per nm² at 3.20–3.35 Å", "structure": {"cell_A": [[4.211, 6.769, 0.0], [-10.443, 6.769, 0.0], [0.0, 0.0, 44.8]], "symbols": "O O O O Zr Zr Zr Zr O O O O O O O O Zr Zr Zr Zr O O O O O O O O Zr Zr Zr Zr O O O O O O O O Zr Zr Zr Zr O O O O O O O O Zr Zr Zr Zr O O O O O O O O Zr Zr Zr Zr O O O O O O O O Zr Zr Zr Zr O O O O O O O O Zr Zr Zr Zr O O O O O O O O Zr Zr Zr Zr O O O O O O O O Zr Zr Zr Zr O O O O O O O O Zr Zr Zr Zr O O O O O O O O Zr Zr Zr Zr O O O O O O O O Zr Zr Zr Zr O O O O O O O O Zr Zr Zr Zr O O O O Al Al Sc Al Al Al Sc Al Al Al Sc Al Al Al Sc Al Al Al Sc Al Al Al Sc Al Al Al Sc Al Al Al Sc Al Al Al Sc Al Al Al Sc Al Al Al Sc Al Al Al Sc Al Al Al Sc Al Al Al Sc Al Al Al Sc Al Al Al Sc Al Al Al Sc Al Al Al Sc Al", "substrate_atoms": 168, "positions_from_the_learned_potential_A": [[-4.32, 8.19, 6.74], [-7.26, 8.88, 7.0], [-2.03, 6.33, 7.05], [1.49, 5.47, 7.25], [3.32, 6.47, 7.68], [-7.61, 6.9, 7.74], [-5.36, 9.42, 7.93], [1.76, 3.42, 8.01], [-6.76, 11.07, 8.34], [-0.31, 3.42, 8.39], [-5.66, 7.64, 8.86], [-8.63, 8.32, 9.0], [-0.54, 5.91, 9.53], [3.84, 6.56, 9.73], [1.68, 4.11, 9.95], [-5.33, 9.89, 10.15], [-0.35, 4.11, 10.47], [-6.85, 11.35, 10.58], [-8.92, 7.32, 10.75], [-5.02, 7.77, 10.86], [-0.0, 2.0, 11.19], [-7.02, 7.74, 11.39], [-1.9, 5.33, 11.59], [2.57, 6.01, 11.85], [-7.33, 10.33, 12.32], [0.25, 4.26, 12.57], [-5.08, 8.65, 12.81], [-8.98, 7.6, 12.98], [-7.07, 8.57, 13.35], [-0.05, 2.28, 13.43], [2.12, 5.0, 13.59], [-1.3, 5.48, 13.67], [0.6, 6.45, 14.03], [-6.41, 12.17, 14.21], [1.82, 3.02, 14.45], [-1.04, 3.73, 14.7], [-0.5, 1.24, 15.16], [-6.47, 8.72, 15.41], [-1.36, 6.34, 15.65], [2.07, 5.28, 15.82], [-6.47, 13.03, 16.19], [0.55, 6.74, 16.27], [-4.6, 9.45, 16.43], [-8.03, 9.93, 16.51], [-6.12, 10.91, 16.87], [0.43, 3.08, 17.05], [-4.91, 7.48, 17.29], [-7.77, 8.18, 17.54], [0.11, 5.7, 18.0], [-2.76, 6.4, 18.25], [2.35, 4.03, 18.49], [-4.66, 9.74, 18.66], [0.37, 3.95, 19.03], [-6.17, 11.2, 19.11], [-8.21, 7.14, 19.27], [-4.31, 7.62, 19.35], [0.72, 1.83, 19.71], [-6.3, 7.54, 19.89], [-1.19, 5.16, 20.13], [3.28, 5.87, 20.38], [-6.61, 10.16, 20.86], [0.94, 4.1, 21.14], [-4.36, 8.4, 21.36], [-8.27, 7.42, 21.52], [-6.38, 8.4, 21.81], [0.64, 2.11, 21.96], [2.8, 4.83, 22.09], [-0.59, 5.31, 22.22], [1.29, 6.31, 22.61], [-5.74, 12.06, 22.69], [-7.92, 9.62, 22.94], [-0.32, 3.56, 23.29], [0.26, 1.09, 23.71], [-5.86, 8.45, 23.9], [-0.62, 6.1, 24.35], [2.7, 5.05, 24.37], [-2.68, 6.16, 24.75], [1.27, 6.66, 24.82], [-0.7, 2.49, 25.03], [-7.26, 9.75, 24.93], [-5.44, 10.71, 25.17], [1.27, 2.83, 25.65], [-4.33, 7.35, 25.67], [-7.0, 7.75, 26.21], [-1.21, 1.42, 6.74], [0.07, 8.88, 7.0], [-9.36, 6.33, 7.05], [-5.83, 5.47, 7.25], [-4.01, 6.47, 7.68], [-0.28, 6.9, 7.74], [-2.24, 2.65, 7.93], [-1.36, 10.19, 8.01], [-3.65, 4.3, 8.34], [-3.43, 10.19, 8.39], [1.67, 7.64, 8.86], [-1.3, 8.32, 9.0], [-7.87, 5.91, 9.53], [-3.48, 6.56, 9.73], [-5.65, 4.11, 9.95], [-2.21, 3.12, 10.15], [-3.47, 10.88, 10.47], [-3.73, 4.58, 10.58], [-1.59, 7.32, 10.75], [2.31, 7.77, 10.86], [-3.12, 8.77, 11.19], [0.31, 7.74, 11.39], [-5.02, 12.1, 11.59], [-4.76, 6.01, 11.85], [-4.21, 3.56, 12.32], [-2.87, 11.03, 12.57], [-1.97, 1.88, 12.81], [-1.65, 7.6, 12.98], [0.25, 8.57, 13.35], [-3.17, 9.05, 13.43], [-5.21, 5.0, 13.59], [-4.42, 12.25, 13.67], [-6.72, 6.45, 14.03], [-3.29, 5.4, 14.21], [-1.3, 9.79, 14.45], [-4.16, 10.49, 14.7], [-3.61, 8.01, 15.16], [0.85, 8.72, 15.41], [-8.69, 6.34, 15.65], [-5.26, 5.28, 15.82], [-3.35, 6.26, 16.19], [-6.78, 6.74, 16.27], [-1.49, 2.68, 16.43], [-0.7, 9.93, 16.51], [-3.0, 4.14, 16.87], [-2.69, 9.85, 17.05], [2.42, 7.48, 17.29], [-0.44, 8.18, 17.54], [-7.22, 5.7, 18.0], [-5.87, 13.17, 18.25], [-4.97, 4.03, 18.49], [-1.54, 2.97, 18.66], [-2.75, 10.72, 19.03], [-3.06, 4.43, 19.11], [-0.88, 7.14, 19.27], [-1.19, 0.85, 19.35], [-2.4, 8.6, 19.71], [1.03, 7.54, 19.89], [-4.3, 11.93, 20.13], [-4.05, 5.87, 20.38], [-3.5, 3.39, 20.88], [-2.13, 10.84, 21.1], [-1.26, 1.7, 21.36], [-0.93, 7.43, 21.55], [0.98, 8.41, 21.89], [-2.44, 8.89, 21.91], [-4.47, 4.84, 22.08], [-7.93, 5.3, 22.14], [-6.04, 6.25, 22.51], [-2.57, 5.29, 22.78], [-0.58, 9.65, 23.04], [-3.56, 10.28, 23.1], [-2.76, 7.92, 23.74], [-2.57, 1.8, 23.96], [-7.98, 6.08, 24.18], [-4.56, 5.17, 24.32], [-5.77, 12.79, 24.66], [-6.09, 6.54, 24.68], [-3.92, 9.29, 24.86], [-4.22, 3.17, 25.06], [-2.27, 4.07, 25.46], [-2.22, 10.14, 25.63], [3.22, 7.18, 25.78], [0.25, 8.18, 25.97], [-1.37, 9.57, 38.05], [-6.27, 5.62, 38.06], [-3.11, 10.7, 35.94], [-4.53, 4.49, 36.01], [-1.37, 9.57, 33.91], [-6.27, 5.62, 33.91], [-3.11, 10.72, 31.82], [-4.55, 4.51, 31.87], [-1.39, 9.56, 29.81], [-6.32, 5.69, 29.67], [-2.9, 10.59, 27.57], [-4.48, 4.51, 27.99], [2.11, 7.32, 38.05], [-2.79, 3.36, 38.06], [0.37, 8.44, 35.94], [-1.05, 2.24, 36.01], [2.11, 7.31, 33.91], [-2.79, 3.36, 33.91], [0.35, 8.44, 31.88], [-1.04, 2.23, 31.88], [2.09, 7.25, 29.9], [-2.8, 3.43, 29.9], [0.41, 8.4, 27.93], [-1.05, 2.26, 28.21], [-4.85, 11.83, 38.05], [-9.75, 7.88, 38.06], [-6.59, 12.95, 35.94], [-8.01, 6.75, 36.01], [-4.85, 11.82, 33.91], [-9.75, 7.88, 33.91], [-6.57, 12.95, 31.87], [-8.0, 6.75, 31.83], [-4.84, 11.84, 29.7], [-9.67, 7.83, 29.77], [3.69, 6.35, 27.7], [-8.05, 6.73, 27.44], [-3.48, 6.19, 38.05], [-4.16, 9.01, 38.06], [-5.22, 7.31, 35.94], [-2.42, 7.88, 36.01], [-3.48, 6.18, 33.91], [-4.16, 9.01, 33.91], [-5.24, 7.32, 31.84], [-2.45, 7.88, 31.87], [-3.48, 6.18, 29.81], [-4.14, 9.01, 29.74], [-5.19, 7.46, 27.6], [-2.34, 7.62, 27.88], [0.0, 3.93, 38.05], [-0.68, 6.75, 38.06], [-1.74, 5.06, 35.94], [1.06, 5.62, 36.01], [0.01, 3.93, 33.91], [-0.68, 6.75, 33.91], [-1.75, 5.06, 31.94], [1.06, 5.61, 31.91], [0.0, 3.97, 29.9], [-0.73, 6.66, 29.83], [-1.75, 4.8, 27.55], [0.98, 5.6, 27.98], [-6.96, 8.44, 38.05], [-7.64, 11.26, 38.06], [-8.7, 9.57, 35.94], [-5.91, 10.13, 36.01], [-6.96, 8.44, 33.91], [-7.64, 11.26, 33.91], [-8.68, 9.55, 31.87], [-5.89, 10.14, 31.82], [-6.96, 8.48, 29.71], [2.78, 4.51, 29.8], [1.63, 2.88, 27.68], [-5.9, 10.28, 27.77]], "relaxed_positions_A": [[-4.32, 8.19, 6.74], [-7.26, 8.88, 7.0], [-2.03, 6.33, 7.05], [1.49, 5.47, 7.25], [3.32, 6.47, 7.68], [-7.61, 6.9, 7.74], [-5.36, 9.42, 7.93], [1.76, 3.42, 8.01], [-6.76, 11.07, 8.34], [-0.31, 3.42, 8.39], [-5.66, 7.64, 8.86], [-8.63, 8.32, 9.0], [-0.54, 5.91, 9.53], [3.84, 6.56, 9.73], [1.68, 4.11, 9.95], [-5.33, 9.89, 10.15], [-0.35, 4.11, 10.47], [-6.85, 11.35, 10.58], [-8.92, 7.32, 10.75], [-5.02, 7.77, 10.86], [-0.0, 2.0, 11.19], [-7.02, 7.74, 11.39], [-1.9, 5.33, 11.59], [2.57, 6.01, 11.85], [-7.33, 10.33, 12.32], [0.25, 4.26, 12.57], [-5.08, 8.65, 12.81], [-8.98, 7.6, 12.98], [-7.07, 8.57, 13.35], [-0.05, 2.28, 13.43], [2.12, 5.0, 13.59], [-1.3, 5.48, 13.67], [0.6, 6.45, 14.03], [-6.41, 12.17, 14.21], [1.82, 3.02, 14.45], [-1.04, 3.73, 14.7], [-0.5, 1.24, 15.16], [-6.47, 8.72, 15.41], [-1.36, 6.34, 15.65], [2.07, 5.28, 15.82], [-6.47, 13.03, 16.19], [0.55, 6.74, 16.27], [-4.6, 9.45, 16.43], [-8.03, 9.93, 16.51], [-6.12, 10.91, 16.87], [0.43, 3.08, 17.05], [-4.91, 7.48, 17.29], [-7.77, 8.18, 17.54], [0.11, 5.7, 18.0], [-2.76, 6.4, 18.25], [2.35, 4.03, 18.49], [-4.66, 9.74, 18.66], [0.37, 3.95, 19.03], [-6.17, 11.2, 19.11], [-8.21, 7.14, 19.27], [-4.31, 7.62, 19.35], [0.72, 1.83, 19.71], [-6.3, 7.54, 19.89], [-1.19, 5.16, 20.13], [3.28, 5.87, 20.38], [-6.61, 10.16, 20.83], [0.94, 4.1, 21.11], [-4.36, 8.42, 21.34], [-8.27, 7.43, 21.49], [-6.38, 8.4, 21.83], [0.64, 2.11, 21.98], [2.8, 4.83, 22.1], [-0.59, 5.31, 22.24], [1.3, 6.31, 22.59], [-5.74, 12.08, 22.65], [-7.91, 9.62, 22.94], [-0.3, 3.57, 23.3], [0.27, 1.09, 23.7], [-5.86, 8.44, 23.9], [-0.62, 6.15, 24.31], [2.7, 5.07, 24.34], [-2.68, 6.15, 24.76], [1.28, 6.67, 24.83], [-0.72, 2.49, 25.04], [-7.27, 9.72, 24.96], [-5.45, 10.71, 25.04], [1.24, 2.84, 25.65], [-4.33, 7.33, 25.67], [-7.03, 7.82, 26.17], [-1.21, 1.42, 6.74], [0.07, 8.88, 7.0], [-9.36, 6.33, 7.05], [-5.83, 5.47, 7.25], [-4.01, 6.47, 7.68], [-0.28, 6.9, 7.74], [-2.24, 2.65, 7.93], [-1.36, 10.19, 8.01], [-3.65, 4.3, 8.34], [-3.43, 10.19, 8.39], [1.67, 7.64, 8.86], [-1.3, 8.32, 9.0], [-7.87, 5.91, 9.53], [-3.48, 6.56, 9.73], [-5.65, 4.11, 9.95], [-2.21, 3.12, 10.15], [-3.47, 10.88, 10.47], [-3.73, 4.58, 10.58], [-1.59, 7.32, 10.75], [2.31, 7.77, 10.86], [-3.12, 8.77, 11.19], [0.31, 7.74, 11.39], [-5.02, 12.1, 11.59], [-4.76, 6.01, 11.85], [-4.21, 3.56, 12.32], [-2.87, 11.03, 12.57], [-1.97, 1.88, 12.81], [-1.65, 7.6, 12.98], [0.25, 8.57, 13.35], [-3.17, 9.05, 13.43], [-5.21, 5.0, 13.59], [-4.42, 12.25, 13.67], [-6.72, 6.45, 14.03], [-3.29, 5.4, 14.21], [-1.3, 9.79, 14.45], [-4.16, 10.49, 14.7], [-3.61, 8.01, 15.16], [0.85, 8.72, 15.41], [-8.69, 6.34, 15.65], [-5.26, 5.28, 15.82], [-3.35, 6.26, 16.19], [-6.78, 6.74, 16.27], [-1.49, 2.68, 16.43], [-0.7, 9.93, 16.51], [-3.0, 4.14, 16.87], [-2.69, 9.85, 17.05], [2.42, 7.48, 17.29], [-0.44, 8.18, 17.54], [-7.22, 5.7, 18.0], [-5.87, 13.17, 18.25], [-4.97, 4.03, 18.49], [-1.54, 2.97, 18.66], [-2.75, 10.72, 19.03], [-3.06, 4.43, 19.11], [-0.88, 7.14, 19.27], [-1.19, 0.85, 19.35], [-2.4, 8.6, 19.71], [1.03, 7.54, 19.89], [-4.3, 11.93, 20.13], [-4.05, 5.87, 20.38], [-3.49, 3.39, 20.85], [-2.13, 10.85, 21.07], [-1.26, 1.73, 21.33], [-0.93, 7.44, 21.52], [0.98, 8.41, 21.91], [-2.44, 8.89, 21.93], [-4.47, 4.83, 22.09], [-7.94, 5.29, 22.15], [-6.03, 6.25, 22.52], [-2.57, 5.29, 22.77], [-0.57, 9.65, 23.02], [-3.52, 10.29, 23.11], [-2.77, 7.91, 23.73], [-2.55, 1.79, 23.94], [-7.99, 6.1, 24.16], [-4.55, 5.17, 24.31], [-5.78, 12.78, 24.66], [-6.11, 6.53, 24.7], [-3.93, 9.29, 24.88], [-4.29, 3.18, 25.1], [-2.28, 4.1, 25.5], [-2.2, 10.1, 25.61], [3.24, 7.17, 25.79], [0.31, 8.2, 25.98], [-1.37, 9.56, 38.12], [-6.27, 5.61, 38.13], [-3.11, 10.68, 36.01], [-4.53, 4.48, 36.07], [-1.37, 9.55, 33.98], [-6.27, 5.61, 33.98], [-3.11, 10.69, 31.87], [-4.54, 4.49, 31.93], [-1.38, 9.54, 29.86], [-6.31, 5.67, 29.73], [-2.9, 10.62, 27.57], [-4.49, 4.5, 28.03], [2.11, 7.3, 38.12], [-2.79, 3.35, 38.13], [0.37, 8.43, 36.01], [-1.05, 2.22, 36.07], [2.11, 7.3, 33.98], [-2.79, 3.35, 33.98], [0.36, 8.43, 31.92], [-1.04, 2.22, 31.93], [2.1, 7.24, 29.94], [-2.79, 3.41, 29.93], [0.4, 8.39, 27.95], [-1.05, 2.25, 28.22], [-4.85, 11.81, 38.12], [-9.75, 7.86, 38.13], [-6.59, 12.94, 36.01], [-8.01, 6.74, 36.07], [-4.85, 11.81, 33.98], [-9.75, 7.86, 33.98], [-6.57, 12.94, 31.92], [-8.0, 6.73, 31.9], [-4.83, 11.84, 29.75], [-9.68, 7.83, 29.82], [3.72, 6.32, 27.71], [-8.01, 6.75, 27.45], [-3.48, 6.17, 38.12], [-4.16, 8.99, 38.13], [-5.22, 7.3, 36.01], [-2.42, 7.86, 36.07], [-3.47, 6.17, 33.98], [-4.16, 8.99, 33.98], [-5.23, 7.3, 31.89], [-2.44, 7.86, 31.93], [-3.46, 6.17, 29.86], [-4.13, 9.0, 29.8], [-5.14, 7.41, 27.63], [-2.32, 7.65, 27.94], [0.01, 3.92, 38.12], [-0.68, 6.73, 38.13], [-1.74, 5.04, 36.01], [1.06, 5.61, 36.07], [0.01, 3.91, 33.98], [-0.68, 6.74, 33.98], [-1.74, 5.05, 31.99], [1.07, 5.59, 31.96], [0.0, 3.96, 29.94], [-0.72, 6.65, 29.9], [-1.76, 4.81, 27.58], [0.99, 5.6, 27.99], [-6.96, 8.43, 38.12], [-7.64, 11.25, 38.13], [-8.7, 9.55, 36.01], [-5.9, 10.12, 36.07], [-6.95, 8.43, 33.98], [-7.64, 11.25, 33.98], [-8.67, 9.53, 31.91], [-5.89, 10.13, 31.86], [-6.95, 8.45, 29.75], [2.8, 4.49, 29.85], [1.61, 2.87, 27.69], [-5.9, 10.24, 27.84]], "largest_force_eV_per_A": 0.026}, "run_times": ["structure search with the learned potential PET-MAD and D3 (240 atoms): 565 s on 16 vCPUs (AMD EPYC).", "r²SCAN+rVV10 potentials and edges of a bulk crystal in our DFT code (12 atoms): 6 s on 16 vCPUs (AMD EPYC).", "HSE06 band edges of a bulk crystal in our DFT code (12 atoms): 7 s on 16 vCPUs (AMD EPYC).", "r²SCAN+rVV10 relaxation of a slab in our DFT code, 5 runs (72 to 240 atoms): 32 to 660 s each on 16 vCPUs (AMD EPYC, Intel Xeon).", "r²SCAN+rVV10 single point of a slab in our DFT code, 2 runs (240 atoms): 317 to 372 s each on 60 vCPUs (AMD EPYC, Intel Xeon).", "r²SCAN+rVV10 single point of a slab in our DFT code, 3 runs (72 to 168 atoms): 30 to 276 s each on 16 vCPUs (AMD EPYC)."]}